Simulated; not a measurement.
{"material": "Pnma SrHfO₃(001) on R-3m Ba₃Nb₂O₈(01-12)", "family": "junctions of semiconductors and insulators", "design": {"substrate": "Ba3Nb2O8", "film": "SrHfO3", "fit": 1}, "method": "One abrupt interface between two stoichiometric slabs in vacuum, at 0 K, with the film strained to the substrate. Indices are on the axes of each space group's standard setting. Each crystal was relaxed beforehand in r²SCAN+rVV10 in VASP. The learned potential PET-MAD ranked its faces and endings, and with D3 chose the arrangement, and but for magnetic metals and some other magnets set the film's thinning and inner displacements and each slab's far face, which DFT holds as they are. r²SCAN+rVV10 in our DFT code (PAW, 480 eV, dipole correction) relaxed up to 6 Å on each side of the interface, and the same atoms of each slab alone, for up to three pairs of endings. The values are those of the pair with the highest work of separation less the cost of its two cuts, which is the potential's less what the bare slabs gain in DFT. Band edges are those of the unstrained bulk crystals in HSE06, plus any spin–orbit shift from r²SCAN in VASP, lined up by the atoms' potentials in each slab's middle, and followed to the interface along any field there.", "check_against_measurements": {"summary": "The valence offsets were compared with published measurements on 103 pairs, whatever face was measured, and the conduction offsets on 40, many of them derived from measured gaps. They were 0.91 and 0.93 eV off (root mean square). Half of the valence offsets were within 0.38 eV, but 19 missed by over 1 eV, and the worst by 3.9 eV. Sorted afterwards, those with a face that is said to be made neutral by a partly filled plane, or with a warning of a field, did no better than predicting no change, and those with a gap of over 6 eV were about 1.2 eV off. The work and the dipole are unchecked. About a fifth of the library was added after this comparison: most of its magnets, ordered alloys and semimetals, every crystal of over 24 atoms, and those with Pr, Nd or a noble gas.", "properties": {"valence offset": {"bar": "missed, with a mean error in a change of 0.92 eV, against a bar of 0.35 and 1.76 for predicting no change", "least_change_taken_as_resolved": "0.95 eV"}, "conduction offset": {"bar": "missed, with a mean error in a change of 0.70 eV, against a bar of 0.35 and 1.42 for predicting no change", "least_change_taken_as_resolved": "0.95 eV"}}}, "known_limit": "Our DFT code often warns that a k-mesh, which is shifted off Γ, lacks the crystal's symmetry. For 107 bulk crystals with that warning, the HSE06 gaps were within 0.1 eV of VASP's. Its effect on the slabs is untested.", "warnings": ["Nothing tests how far the two crystals would react in time, or whether this interface could be grown. Other faces, endings or oxygen contents can give very different values."], "substrate": {"formula": "Ba3Nb2O8", "space_group": "R-3m", "lattice_lengths_A": [6.006, 6.006, 21.349], "face": "(01-12)", "cells_in_the_ending": 1, "outer_planes_before_relaxing": "O, BaO at 0.4 Å, Nb at 1.3 Å, BaO₂ at 2.1 Å", "on_the_relaxed_bare_face": "each element's outermost atom lies at a depth of 0.0 Å for O, 0.6 Å for Ba and 1.4 Å for Nb", "hse06_gap_eV": 6.19, "r2scan_rvv10_gap_without_spin_orbit_coupling_eV": 5.24, "spin_orbit_coupling_included": true, "bare_ionisation_energy_eV": 6.84, "bare_electron_affinity_eV": 0.65}, "film": {"formula": "SrHfO3", "space_group": "Pnma", "lattice_lengths_A": [5.779, 8.146, 5.761], "face": "(001)", "cells_in_the_ending": 1, "outer_planes_before_relaxing": "O₂, O at 0.9 Å, Sr₂Hf₂ at 1.3 Å, O at 1.7 Å", "on_the_relaxed_bare_face": "each element's outermost atom lies at a depth of 0.0 Å for O, 0.7 Å for Sr and 0.9 Å for Hf", "note": "The lattice lengths are the unstrained crystal's, and the bare levels the strained film's.", "hse06_gap_eV": 5.74, "r2scan_rvv10_gap_without_spin_orbit_coupling_eV": 4.77, "spin_orbit_coupling_included": true, "bare_ionisation_energy_eV": 7.04, "bare_electron_affinity_eV": 1.3}, "fit": "1 cell of SrHfO₃(001) on 1 of Ba₃Nb₂O₈(01-12), with [100] along [2-1-10], in 47.5 Å² and 122 atoms; the film is strained by +3.9% and −2.8% in the plane and −0.5% along its normal", "values": {"valence_offset_eV": 0.49, "conduction_offset_eV": 0.05, "work_of_separation_J_per_m2": 1.32, "shortest_distance_across_A": 2.27, "interface_dipole_eV": 0.69, "alignment": "between types I and II, as the two conduction edges are nearly level"}, "standard_errors": {"work_of_separation_J_per_m2": 0.1, "valence_offset_eV": 0.04, "conduction_offset_eV": 0.04, "interface_dipole_eV": 0.16, "shortest_distance_across_A": 0.18}, "definitions": {"valence_offset_eV": "The film's valence edge less the substrate's.", "conduction_offset_eV": "The film's conduction edge less the substrate's.", "work_of_separation_J_per_m2": "The energy to part the interface into two relaxed slabs, with the film still strained.", "shortest_distance_across_A": "The shortest distance between an atom of the substrate and one of the film.", "interface_dipole_eV": "How far joining raises the film's levels against the substrate's, from where a common vacuum level puts them.", "standard_errors": "Rough allowances for tied endings, a field in a slab, charge in r²SCAN's bands or a semimetal's gap on the k-mesh. They aren't statistical, and leave out the method's own error."}, "search": ["the learned potential PET-MAD, with D3's dispersion, relaxed 30 placings of 2 pairs of endings, and has a work of separation of 1.37 J/m² for this one", "Ba₃Nb₂O₈ ends, before relaxing and in one cell of its face, in O, BaO at 0.4 Å, Nb at 1.3 Å, BaO₂ at 2.1 Å", "SrHfO₃ ends, before relaxing and in one cell of its face, in O₂, O at 0.9 Å, Sr₂Hf₂ at 1.3 Å, O at 1.7 Å"], "other_endings": ["in the same DFT with SrHfO₃ ending in O, O at 0.4 Å, O at 1.2 Å, Sr₂Hf₂ at 1.6 Å (the cut goes through a plane of O₂, and leaves it partly filled, with O), which ranks 0.00 J/m² behind: valence offset +0.42 eV, conduction offset −0.03 eV, dipole +1.01 eV and work of separation 1.51 J/m², with a bare ionisation energy of 7.44 eV for SrHfO₃ and O–Nb nearest across (its joined cell's furthest atom, of O, moved 2.98 Å; less sure, for a rearranged joined cell and the start of a reaction or of mixing)", "another pair of endings ties with the first, in this ranking or in the potential's alone, so its values could have come first"], "bonding": "shortest distance across 2.27 Å (Hf–O, the film's atom first); contacts within 1.17 times their covalent radii and 0.7 Å of both atoms' shortest: Hf–O 2.1 per nm² at 2.27 Å, Sr–O 4.2 per nm² at 2.59–2.61 Å, O–Ba 6.3 per nm² at 2.63–3.21 Å", "structure": {"cell_A": [[6.006, 0.0, 0.0], [0.0, 7.916, 0.0], [0.0, 0.0, 51.84]], "symbols": "O Ba O Nb O O Ba O O Nb O Ba O O Ba O Nb O O Ba O O Nb O Ba O O Ba O Nb O O Ba O O Nb O Ba O O Ba O Nb O O Ba O O Nb O Ba O O O O Sr Hf Hf Sr O O O O O O Sr Hf Hf Sr O O O O O O Sr Hf Hf Sr O O O O O O Sr Hf Hf Sr O O O O O O Sr Hf Hf Sr O O O O O O Sr Hf Hf Sr O O O O O O Sr Hf Hf Sr O O O", "substrate_atoms": 52, "positions_from_the_learned_potential_A": [[5.46, 5.89, 6.51], [3.14, 4.95, 7.08], [5.46, 0.85, 7.48], [5.96, 7.05, 7.84], [1.66, 3.4, 8.67], [4.47, 3.59, 8.81], [3.26, 1.13, 8.95], [4.79, 6.67, 9.25], [1.79, 6.82, 8.31], [0.08, 3.26, 9.66], [5.94, 1.65, 10.56], [3.02, 5.16, 10.7], [0.24, 4.55, 10.97], [2.93, 7.82, 11.31], [6.0, 7.22, 11.67], [3.04, 2.88, 11.87], [3.0, 1.22, 12.63], [4.51, 5.68, 13.34], [1.5, 5.68, 13.34], [0.0, 3.36, 13.52], [1.5, 1.04, 13.69], [4.51, 1.04, 13.69], [3.0, 5.5, 14.4], [3.0, 3.85, 15.2], [6.01, 7.45, 15.38], [3.0, 6.83, 15.69], [0.0, 2.17, 16.01], [3.0, 1.55, 16.33], [6.01, 5.15, 16.5], [0.0, 3.49, 17.31], [1.51, 0.05, 18.02], [4.5, 0.05, 18.02], [3.0, 5.64, 18.19], [4.5, 3.31, 18.36], [1.51, 3.31, 18.36], [0.0, 7.78, 19.08], [0.08, 6.09, 19.78], [3.03, 1.78, 20.06], [0.0, 1.16, 20.43], [2.95, 4.41, 20.71], [0.11, 3.82, 20.94], [3.27, 7.35, 21.01], [3.17, 5.77, 21.95], [4.66, 2.52, 22.99], [1.77, 2.03, 22.76], [0.01, 7.87, 22.86], [1.67, 5.73, 23.03], [4.81, 5.49, 22.75], [3.2, 1.89, 23.92], [3.66, 0.16, 24.28], [0.26, 4.11, 24.46], [2.57, 2.67, 25.54], [3.32, 6.1, 45.33], [3.31, 2.06, 45.33], [1.07, 4.08, 44.9], [4.58, 0.12, 44.51], [1.64, 2.15, 44.4], [1.64, 6.0, 44.4], [4.55, 4.08, 44.64], [1.14, 0.12, 44.46], [5.65, 5.88, 43.19], [5.65, 2.28, 43.19], [2.53, 5.76, 42.68], [2.53, 2.39, 42.68], [4.09, 0.12, 42.06], [1.06, 4.08, 41.58], [4.35, 2.09, 41.59], [4.35, 6.07, 41.59], [1.5, 0.12, 41.54], [4.46, 4.08, 41.16], [5.97, 6.37, 40.29], [5.97, 1.78, 40.29], [2.97, 6.37, 39.97], [2.97, 1.78, 39.97], [1.42, 4.08, 39.15], [4.5, 0.12, 38.74], [1.31, 2.1, 38.7], [1.31, 6.06, 38.7], [4.12, 4.08, 38.66], [1.2, 0.12, 38.25], [5.66, 5.74, 37.42], [5.66, 2.41, 37.42], [2.65, 5.74, 37.11], [2.65, 2.41, 37.11], [4.2, 0.12, 36.28], [1.12, 4.08, 35.88], [4.31, 2.1, 35.83], [4.31, 6.06, 35.83], [1.5, 0.12, 35.79], [4.42, 4.08, 35.39], [5.97, 6.37, 34.56], [5.97, 1.78, 34.56], [2.97, 6.37, 34.24], [2.97, 1.78, 34.24], [1.42, 4.08, 33.42], [4.5, 0.12, 33.01], [1.31, 2.1, 32.97], [1.31, 6.06, 32.97], [4.12, 4.08, 32.93], [1.2, 0.12, 32.52], [5.66, 5.74, 31.69], [5.66, 2.41, 31.69], [2.66, 5.73, 31.37], [2.66, 2.42, 31.36], [4.15, 0.13, 30.57], [1.11, 4.06, 30.14], [4.33, 2.09, 30.06], [4.27, 6.07, 30.09], [1.58, 0.2, 30.1], [4.51, 4.09, 29.65], [0.07, 6.44, 29.04], [0.09, 1.83, 28.92], [3.04, 6.28, 28.43], [3.04, 1.87, 28.46], [1.43, 4.14, 27.51], [4.13, 0.11, 26.81], [1.17, 2.06, 27.2], [1.05, 6.15, 27.41], [3.99, 4.01, 27.24], [1.52, 0.09, 26.77], [5.48, 5.88, 26.24], [5.52, 2.23, 26.14]], "relaxed_positions_A": [[5.46, 5.89, 6.51], [3.14, 4.95, 7.08], [5.46, 0.85, 7.48], [5.96, 7.05, 7.84], [1.66, 3.4, 8.67], [4.47, 3.59, 8.81], [3.26, 1.13, 8.95], [4.79, 6.67, 9.25], [1.79, 6.82, 8.31], [0.08, 3.26, 9.66], [5.94, 1.65, 10.56], [3.02, 5.16, 10.7], [0.24, 4.55, 10.97], [2.93, 7.82, 11.31], [6.0, 7.22, 11.67], [3.04, 2.88, 11.87], [3.0, 1.22, 12.63], [4.51, 5.68, 13.34], [1.5, 5.68, 13.34], [0.0, 3.36, 13.52], [1.5, 1.04, 13.69], [4.51, 1.04, 13.69], [3.0, 5.5, 14.4], [3.0, 3.85, 15.2], [6.01, 7.45, 15.38], [3.0, 6.83, 15.69], [0.0, 2.17, 16.01], [3.0, 1.55, 16.33], [6.01, 5.15, 16.5], [0.0, 3.49, 17.31], [1.51, 0.05, 18.02], [4.5, 0.05, 18.02], [3.0, 5.64, 18.19], [4.5, 3.31, 18.36], [1.51, 3.31, 18.36], [0.0, 7.78, 19.08], [0.07, 6.08, 19.76], [3.02, 1.78, 20.06], [0.02, 1.15, 20.43], [2.98, 4.4, 20.72], [0.12, 3.83, 20.94], [3.26, 7.33, 20.98], [3.18, 5.77, 21.95], [4.67, 2.51, 22.97], [1.77, 2.06, 22.73], [0.04, 7.87, 22.88], [1.67, 5.72, 23.02], [4.81, 5.5, 22.76], [3.2, 1.89, 23.9], [3.61, 0.14, 24.22], [0.27, 4.1, 24.46], [2.56, 2.67, 25.51], [3.3, 6.1, 45.31], [3.29, 2.06, 45.31], [1.05, 4.08, 44.88], [4.56, 0.12, 44.49], [1.62, 2.16, 44.38], [1.62, 6.01, 44.38], [4.53, 4.08, 44.62], [1.12, 0.12, 44.44], [5.63, 5.88, 43.17], [5.63, 2.28, 43.17], [2.51, 5.76, 42.66], [2.51, 2.39, 42.66], [4.07, 0.12, 42.04], [1.04, 4.08, 41.56], [4.33, 2.09, 41.57], [4.33, 6.07, 41.57], [1.48, 0.12, 41.52], [4.44, 4.08, 41.14], [5.95, 6.37, 40.27], [5.95, 1.79, 40.27], [2.95, 6.37, 39.95], [2.95, 1.79, 39.95], [1.4, 4.08, 39.13], [4.48, 0.12, 38.72], [1.29, 2.1, 38.68], [1.29, 6.06, 38.68], [4.1, 4.08, 38.64], [1.18, 0.12, 38.23], [5.64, 5.74, 37.4], [5.64, 2.41, 37.4], [2.63, 5.74, 37.09], [2.63, 2.41, 37.09], [4.18, 0.12, 36.26], [1.1, 4.08, 35.86], [4.29, 2.1, 35.81], [4.29, 6.06, 35.81], [1.48, 0.12, 35.77], [4.4, 4.08, 35.37], [5.95, 6.37, 34.54], [5.95, 1.79, 34.54], [2.95, 6.37, 34.22], [2.95, 1.79, 34.22], [1.4, 4.08, 33.39], [4.48, 0.12, 32.99], [1.29, 2.1, 32.95], [1.29, 6.06, 32.95], [4.1, 4.08, 32.91], [1.18, 0.12, 32.5], [5.64, 5.74, 31.67], [5.64, 2.41, 31.67], [2.64, 5.74, 31.34], [2.64, 2.41, 31.34], [4.14, 0.13, 30.54], [1.09, 4.06, 30.12], [4.32, 2.09, 30.04], [4.26, 6.06, 30.08], [1.57, 0.2, 30.09], [4.5, 4.09, 29.62], [0.05, 6.44, 29.01], [0.08, 1.83, 28.9], [3.02, 6.27, 28.4], [3.02, 1.88, 28.43], [1.4, 4.14, 27.47], [4.11, 0.11, 26.78], [1.16, 2.05, 27.19], [1.04, 6.15, 27.39], [3.98, 4.02, 27.22], [1.53, 0.09, 26.75], [5.48, 5.89, 26.21], [5.51, 2.21, 26.11]], "largest_force_eV_per_A": 0.01}, "run_times": ["structure search with the learned potential PET-MAD and D3 (122 atoms): 361 s on 16 vCPUs (AMD EPYC).", "r²SCAN+rVV10 potentials and edges of a bulk crystal in our DFT code, 2 runs (13 to 20 atoms): 6 to 13 s each on 16 vCPUs (AMD EPYC).", "HSE06 band edges of a bulk crystal in our DFT code (13 atoms): 11 s on 16 vCPUs (AMD EPYC).", "HSE06 band edges of a bulk crystal in our DFT code (20 atoms): 32 s on 60 vCPUs (AMD EPYC).", "r²SCAN+rVV10 relaxation of a slab in our DFT code, 5 runs (52 to 122 atoms): 36 to 350 s each on 16 vCPUs (AMD EPYC, Intel Xeon).", "r²SCAN+rVV10 single point of a slab in our DFT code, 5 runs (52 to 122 atoms): 25 to 312 s each on 16 vCPUs (AMD EPYC, Intel Xeon)."]}